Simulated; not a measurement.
{"material": "R-3 MnTiO₃(10-14) on F-43m CdSe(110)", "family": "junctions of semiconductors and insulators", "design": {"substrate": "CdSe F-43m", "film": "MnTiO3", "fit": 1}, "method": "One abrupt interface between two stoichiometric slabs in vacuum, at 0 K, with the film strained to the substrate. Indices are on the axes of each space group's standard setting. Each crystal was relaxed beforehand in r²SCAN+rVV10 in VASP. The learned potential PET-MAD ranked its faces and endings, and with D3 chose the arrangement, and but for magnetic metals and some other magnets set the film's thinning and inner displacements and each slab's far face, which DFT holds as they are. r²SCAN+rVV10 in our DFT code (PAW, 480 eV, dipole correction) relaxed up to 6 Å on each side of the interface, and the same atoms of each slab alone, for up to three pairs of endings. The values are those of the pair with the highest work of separation less the cost of its two cuts, which is the potential's less what the bare slabs gain in DFT. Band edges are those of the unstrained bulk crystals in HSE06, plus any spin–orbit shift from r²SCAN in VASP, lined up by the atoms' potentials in each slab's middle, and followed to the interface along any field there.", "check_against_measurements": {"summary": "The valence offsets were compared with published measurements on 103 pairs, whatever face was measured, and the conduction offsets on 40, many of them derived from measured gaps. They were 0.91 and 0.93 eV off (root mean square). Half of the valence offsets were within 0.38 eV, but 19 missed by over 1 eV, and the worst by 3.9 eV. Sorted afterwards, those with a face that is said to be made neutral by a partly filled plane, or with a warning of a field, did no better than predicting no change, and those with a gap of over 6 eV were about 1.2 eV off. The work and the dipole are unchecked. About a fifth of the library was added after this comparison: most of its magnets, ordered alloys and semimetals, every crystal of over 24 atoms, and those with Pr, Nd or a noble gas.", "properties": {"valence offset": {"bar": "missed, with a mean error in a change of 0.92 eV, against a bar of 0.35 and 1.76 for predicting no change", "least_change_taken_as_resolved": "0.95 eV"}, "conduction offset": {"bar": "missed, with a mean error in a change of 0.70 eV, against a bar of 0.35 and 1.42 for predicting no change", "least_change_taken_as_resolved": "0.95 eV"}}}, "known_limit": "Our DFT code often warns that a k-mesh, which is shifted off Γ, lacks the crystal's symmetry. For 107 bulk crystals with that warning, the HSE06 gaps were within 0.1 eV of VASP's. Its effect on the slabs is untested.", "warnings": ["HSE06 can miss a magnet's gap by over 1 eV. It makes those of iron(III)'s and chromium(III)'s oxides too wide, and those of manganese(II)'s compounds too narrow.", "Nothing tests how far the two crystals would react in time, or whether this interface could be grown. Other faces, endings or oxygen contents can give very different values."], "caution": "Some of these results are doubtful; see the notes after them.", "substrate": {"formula": "CdSe", "space_group": "F-43m", "lattice_lengths_A": [6.111, 6.111, 6.111], "face": "(110)", "cells_in_the_ending": 1, "outer_planes_before_relaxing": "CdSe, CdSe at 2.2 Å", "on_the_relaxed_bare_face": "each element's outermost atom lies at a depth of 0.0 Å for Se and 0.7 Å for Cd", "hse06_gap_eV": 1.39, "r2scan_rvv10_gap_without_spin_orbit_coupling_eV": 1.01, "spin_orbit_coupling_included": true, "bare_ionisation_energy_eV": 6.19, "bare_electron_affinity_eV": 4.8}, "film": {"formula": "MnTiO3", "space_group": "R-3", "lattice_lengths_A": [5.113, 5.113, 14.144], "face": "(10-14)", "cells_in_the_ending": 1, "outer_planes_before_relaxing": "O, O₂ at 0.7 Å, MnTi at 1.0 Å, MnTi at 1.5 Å (the cut goes through a plane of O₂, and leaves it partly filled, with O)", "on_the_relaxed_bare_face": "each element's outermost atom lies at a depth of 0.0 Å for O, 0.9 Å for Ti and 1.0 Å for Mn", "space_group_note": "The group is that without the spins. The cell was relaxed in a magnetic order of lower symmetry.", "note": "The lattice lengths are the unstrained crystal's, and the bare levels the strained film's.", "hse06_gap_eV": 3.36, "r2scan_rvv10_gap_without_spin_orbit_coupling_eV": 1.86, "spin_orbit_coupling_included": false, "bare_ionisation_energy_eV": 6.49, "bare_electron_affinity_eV": 3.14}, "fit": "2 cells of MnTiO₃(10-14) on 3 of CdSe(110), with [20-2-1] along [1-1-2], in 79.2 Å² and 206 atoms; the film is strained by +3.5% and −0.9% in the plane and −0.4% along its normal", "values": {"valence_offset_eV": -0.52, "conduction_offset_eV": 1.44, "work_of_separation_J_per_m2": 0.62, "shortest_distance_across_A": 2.23, "interface_dipole_eV": -0.22, "alignment": "straddling (type I), with the lower conduction edge in CdSe and the higher valence edge in CdSe"}, "standard_errors": {}, "definitions": {"valence_offset_eV": "The film's valence edge less the substrate's.", "conduction_offset_eV": "The film's conduction edge less the substrate's.", "work_of_separation_J_per_m2": "The energy to part the interface into two relaxed slabs, with the film still strained.", "shortest_distance_across_A": "The shortest distance between an atom of the substrate and one of the film.", "interface_dipole_eV": "How far joining raises the film's levels against the substrate's, from where a common vacuum level puts them."}, "search": ["the learned potential PET-MAD, with D3's dispersion, relaxed 32 placings, and has a work of separation of 0.63 J/m² for this one", "CdSe ends, before relaxing and in one cell of its face, in CdSe, CdSe at 2.2 Å", "MnTiO₃ ends, before relaxing and in one cell of its face, in O, O₂ at 0.7 Å, MnTi at 1.0 Å, MnTi at 1.5 Å (the cut goes through a plane of O₂, and leaves it partly filled, with O)", "the potential has no spin, and was given Mg in place of Mn"], "other_endings": [], "bonding": "shortest distance across 2.23 Å (O–Cd, the film's atom first); contacts within 1.17 times their covalent radii and 0.7 Å of both atoms' shortest: O–Cd 3.8 per nm² at 2.23–2.41 Å, Mn–Se 2.5 per nm² at 2.69–2.79 Å, Ti–Se 1.3 per nm² at 2.76 Å", "magnetism": ["bulk MnTiO₃ is antiferromagnetic, with 4.4 µB on Mn, which came lowest from 8 collinear starts in VASP's r²SCAN before it was relaxed, though another nearly ties with it; longer and non-collinear orders weren't tried, and the real crystal's may differ", "in our DFT code's spheres, which differ from VASP's, its magnetic atoms nearest the interface have 3.9 to 4.0 µB on Mn, against 4.0 µB on Mn at the bare face; inside the slab they have 4.0 to 4.1 µB on Mn", "MnTiO₃'s cells are counted as magnetic ones, and its slab's moments needn't cancel", "with spins started as in the bulk, the joined cell has 0.0 µB, and its parts 0.0"], "moments_of_the_structures_atoms_bohr_magnetons": [-0.0, 0.0, 0.0, 0.0, -0.0, 0.0, 0.0, -0.0, 0.0, 0.0, 0.0, -0.0, 0.0, 0.0, 0.0, -0.0, 0.0, 0.0, 0.0, -0.0, 0.0, 0.01, -0.0, 0.0, -0.0, 0.0, -0.0, 0.0, 0.0, 0.0, -0.0, 0.0, 0.0, -0.0, -0.0, 0.0, 0.0, -0.0, -0.0, 0.0, 0.0, -0.0, -0.0, 0.0, -0.0, -0.0, -0.0, 0.0, -0.0, -0.0, -0.0, 0.0, -0.0, -0.0, -0.0, 0.0, -0.0, -0.0, -0.0, 0.0, -0.0, -0.0, -0.0, 0.0, 0.0, -0.01, 0.01, -0.01, 0.01, -0.01, 3.92, -3.93, -0.01, -0.0, 0.02, -0.0, 0.02, 0.0, -0.02, 0.02, 3.96, -3.94, -0.03, -0.0, -0.0, -0.01, 0.0, -0.0, 0.0, 0.02, 4.04, -4.0, -0.02, -0.0, 0.0, -0.0, 0.0, -0.0, 0.0, 0.01, 4.05, -4.05, -0.01, -0.0, 0.0, -0.0, 0.0, -0.0, 0.0, 0.02, 4.05, -4.05, -0.01, -0.01, 0.0, -0.0, 0.0, -0.0, 0.0, 0.01, 4.01, -4.03, -0.01, -0.0, 0.0, -0.02, 0.0, -0.02, 0.0, -0.0, 4.04, -3.94, 0.01, -0.02, 0.01, -0.0, 0.01, -0.01, 0.01, -0.01, 3.92, -3.93, -0.01, -0.0, 0.02, -0.0, 0.02, 0.0, -0.02, 0.02, 3.96, -3.94, -0.03, -0.0, -0.0, -0.01, 0.0, -0.0, 0.0, 0.02, 4.04, -4.0, -0.02, -0.0, 0.0, -0.0, 0.0, -0.0, 0.0, 0.01, 4.05, -4.05, -0.01, -0.0, 0.0, -0.0, 0.0, -0.0, 0.0, 0.02, 4.06, -4.05, -0.01, -0.0, 0.0, -0.01, 0.0, -0.0, 0.01, 0.02, 4.02, -4.04, -0.01, 0.02, 0.0, -0.0, 0.0, -0.02, 0.01, 0.01, 4.01, -4.04, 0.0, -0.01, 0.01, -0.0], "structure": {"cell_A": [[4.321, 6.111, 0.0], [-8.642, 6.111, 0.0], [0.0, 0.0, 56.0]], "symbols": "Cd Se Cd Se Cd Se Cd Se Cd Se Cd Se Cd Se Cd Se Cd Se Cd Se Cd Se Cd Se Cd Se Cd Se Cd Se Cd Se Cd Se Cd Se Cd Se Cd Se Cd Se Cd Se Cd Se Cd Se Cd Se Cd Se Cd Se Cd Se Cd Se Cd Se Cd Se Cd Se Cd Se O O O Ti Mn Mn Ti O O O O O O Ti Mn Mn Ti O O O O O O Ti Mn Mn Ti O O O O O O Ti Mn Mn Ti O O O O O O Ti Mn Mn Ti O O O O O O Ti Mn Mn Ti O O O O O O Ti Mn Mn Ti O O O O O O Ti Mn Mn Ti O O O O O O Ti Mn Mn Ti O O O O O O Ti Mn Mn Ti O O O O O O Ti Mn Mn Ti O O O O O O Ti Mn Mn Ti O O O O O O Ti Mn Mn Ti O O O O O O Ti Mn Mn Ti O O O", "substrate_atoms": 66, "positions_from_the_learned_potential_A": [[-4.32, 6.59, 7.83], [-2.15, 7.8, 7.1], [-2.16, 9.18, 9.32], [-4.32, 10.71, 9.49], [-4.32, 6.15, 11.65], [-2.16, 7.68, 11.56], [-2.16, 9.17, 13.75], [-4.32, 10.69, 13.75], [-4.32, 6.11, 15.91], [-2.16, 7.64, 15.91], [-2.16, 9.17, 18.08], [-4.32, 10.69, 18.08], [-4.32, 6.11, 20.24], [-2.16, 7.64, 20.24], [-2.16, 9.17, 22.4], [-4.32, 10.69, 22.4], [-4.29, 6.13, 24.53], [-2.19, 7.73, 24.64], [-2.11, 9.2, 26.89], [-4.18, 10.86, 26.77], [-4.33, 6.54, 28.43], [-2.03, 7.65, 29.03], [0.0, 0.48, 7.83], [-6.48, 7.8, 7.1], [2.17, 3.07, 9.32], [0.0, 4.6, 9.49], [0.01, 0.04, 11.65], [-6.48, 7.68, 11.56], [2.16, 3.06, 13.75], [-0.0, 4.58, 13.75], [0.0, 0.0, 15.91], [-6.48, 7.64, 15.91], [2.16, 3.06, 18.08], [-0.0, 4.58, 18.08], [-0.0, 0.0, 20.24], [-6.48, 7.64, 20.24], [2.16, 3.06, 22.4], [-0.0, 4.58, 22.4], [-8.59, 6.16, 24.53], [-6.43, 7.69, 24.56], [2.24, 3.4, 26.5], [-0.22, 4.34, 26.53], [0.12, 0.55, 28.63], [-6.42, 8.15, 28.7], [0.0, 6.59, 7.83], [-2.15, 1.69, 7.1], [-2.16, 3.07, 9.32], [-4.32, 4.6, 9.49], [0.01, 6.15, 11.65], [-2.16, 1.57, 11.56], [-2.16, 3.06, 13.75], [-4.32, 4.58, 13.75], [0.0, 6.11, 15.91], [2.16, 7.64, 15.91], [-2.16, 3.06, 18.08], [-4.32, 4.58, 18.08], [0.0, 6.11, 20.24], [-2.16, 1.53, 20.24], [-2.16, 3.06, 22.4], [-4.32, 4.58, 22.4], [-0.12, 6.11, 24.55], [2.11, 7.54, 24.49], [-2.37, 2.78, 26.77], [-4.29, 4.61, 26.7], [-0.2, 5.75, 28.67], [1.9, 7.25, 28.77], [-4.4, 8.05, 48.9], [-5.21, 5.37, 48.21], [2.51, 4.44, 48.27], [0.53, 3.48, 47.94], [2.69, 6.43, 47.79], [-6.93, 6.13, 47.4], [-5.06, 9.2, 47.66], [-6.76, 8.17, 47.36], [-3.4, 10.26, 47.29], [-4.2, 7.45, 46.44], [-0.23, 0.22, 46.34], [-5.39, 9.75, 45.59], [-6.3, 5.66, 45.53], [-3.83, 10.71, 45.29], [-5.95, 7.73, 45.27], [1.41, 4.33, 44.88], [-0.78, 1.3, 44.88], [-2.6, 9.42, 44.61], [0.81, 2.25, 44.57], [-4.34, 11.78, 43.83], [-4.71, 7.59, 43.65], [-5.54, 4.92, 42.97], [2.19, 3.82, 42.91], [0.38, 2.84, 42.63], [2.51, 5.86, 42.58], [-7.39, 5.61, 42.24], [-5.26, 8.63, 42.18], [-7.07, 7.64, 41.9], [-3.67, 9.6, 41.84], [-4.49, 6.94, 41.16], [3.75, 5.8, 40.9], [-5.72, 9.25, 40.22], [-6.64, 5.1, 40.16], [-4.12, 10.22, 39.88], [-6.31, 7.13, 39.82], [1.07, 3.82, 39.48], [3.2, 6.84, 39.43], [-2.93, 8.91, 39.15], [0.47, 1.71, 39.08], [-4.67, 11.26, 38.41], [-5.08, 7.08, 38.15], [-5.9, 4.41, 37.47], [1.82, 3.31, 37.41], [0.02, 2.32, 37.13], [2.15, 5.35, 37.07], [-3.43, 11.2, 36.73], [-5.62, 8.12, 36.67], [-7.43, 7.13, 36.39], [-4.03, 9.09, 36.33], [-4.85, 6.42, 35.67], [3.42, 5.27, 35.48], [-6.05, 8.69, 34.73], [-2.66, 10.71, 34.69], [-4.47, 9.66, 34.43], [-6.65, 6.63, 34.42], [0.7, 3.23, 34.08], [2.85, 6.35, 34.04], [-3.25, 8.38, 33.74], [0.13, 1.19, 33.69], [-5.06, 10.73, 32.98], [-5.4, 6.57, 32.83], [-1.82, 9.9, 32.04], [1.51, 2.74, 31.99], [-0.24, 1.7, 31.72], [1.68, 4.81, 31.89], [-3.62, 10.61, 31.6], [-5.76, 7.63, 31.34], [-7.99, 6.4, 30.96], [-4.34, 8.69, 31.19], [-5.15, 5.94, 30.42], [-0.08, 4.99, 48.9], [-0.88, 2.32, 48.21], [-1.81, 7.49, 48.27], [-3.79, 6.53, 47.94], [-1.63, 9.48, 47.79], [-2.61, 3.08, 47.4], [-0.74, 6.15, 47.66], [-2.44, 5.11, 47.36], [0.92, 7.21, 47.29], [0.12, 4.39, 46.44], [-4.55, 3.28, 46.34], [-1.07, 6.69, 45.59], [-1.97, 2.61, 45.53], [0.49, 7.65, 45.29], [-1.63, 4.67, 45.27], [-2.91, 7.39, 44.88], [-5.1, 4.35, 44.88], [1.72, 6.36, 44.61], [-3.51, 5.31, 44.57], [-0.02, 8.73, 43.83], [-0.39, 4.53, 43.65], [-1.22, 1.87, 42.97], [-2.14, 6.88, 42.91], [-3.94, 5.89, 42.63], [-1.81, 8.92, 42.58], [-3.07, 2.55, 42.24], [-0.94, 5.57, 42.18], [-2.75, 4.59, 41.9], [0.65, 6.55, 41.84], [-0.17, 3.88, 41.16], [-0.57, 8.86, 40.9], [-1.4, 6.19, 40.22], [-2.32, 2.04, 40.16], [0.2, 7.16, 39.88], [-1.99, 4.08, 39.82], [-3.25, 6.88, 39.48], [-1.12, 9.9, 39.43], [1.39, 5.86, 39.15], [-3.85, 4.76, 39.08], [-0.35, 8.21, 38.41], [-0.75, 4.02, 38.15], [-1.58, 1.35, 37.47], [-2.5, 6.37, 37.41], [-4.3, 5.38, 37.13], [-2.18, 8.4, 37.07], [0.89, 8.15, 36.73], [-1.3, 5.06, 36.67], [-3.11, 4.07, 36.39], [0.29, 6.03, 36.33], [-0.54, 3.36, 35.68], [-0.91, 8.33, 35.45], [-1.73, 5.66, 34.73], [1.67, 7.65, 34.73], [-0.16, 6.63, 34.4], [-2.38, 3.58, 34.47], [-3.61, 6.34, 34.03], [-1.44, 9.43, 34.01], [1.04, 5.29, 33.76], [-4.2, 4.29, 33.74], [-0.64, 7.67, 32.91], [-1.07, 3.5, 32.94], [2.42, 6.83, 32.08], [-2.81, 5.86, 32.02], [-4.51, 4.85, 31.73], [-2.51, 7.87, 31.78], [0.72, 7.63, 31.33], [-1.53, 4.38, 31.45], [-3.38, 3.55, 31.08], [-0.05, 5.51, 30.98], [-0.8, 2.93, 30.49]], "relaxed_positions_A": [[-4.32, 6.59, 7.83], [-2.15, 7.8, 7.1], [-2.16, 9.18, 9.32], [-4.32, 10.71, 9.49], [-4.32, 6.15, 11.65], [-2.16, 7.68, 11.56], [-2.16, 9.17, 13.75], [-4.32, 10.69, 13.75], [-4.32, 6.11, 15.91], [-2.16, 7.64, 15.91], [-2.16, 9.17, 18.08], [-4.32, 10.69, 18.08], [-4.32, 6.11, 20.24], [-2.16, 7.64, 20.24], [-2.16, 9.17, 22.4], [-4.32, 10.69, 22.4], [-4.29, 6.12, 24.53], [-2.19, 7.73, 24.63], [-2.12, 9.2, 26.87], [-4.18, 10.87, 26.77], [-4.36, 6.56, 28.41], [-2.03, 7.64, 29.01], [0.0, 0.48, 7.83], [-6.48, 7.8, 7.1], [2.17, 3.07, 9.32], [0.0, 4.6, 9.49], [0.01, 0.04, 11.65], [-6.48, 7.68, 11.56], [2.16, 3.06, 13.75], [0.0, 4.58, 13.75], [0.0, 0.0, 15.91], [-6.48, 7.64, 15.91], [2.16, 3.06, 18.08], [0.0, 4.58, 18.08], [0.0, 0.0, 20.24], [-6.48, 7.64, 20.24], [2.16, 3.06, 22.4], [0.0, 4.58, 22.4], [-8.59, 6.16, 24.52], [-6.43, 7.69, 24.55], [2.24, 3.42, 26.46], [-0.23, 4.33, 26.49], [0.13, 0.57, 28.63], [-6.42, 8.18, 28.69], [0.0, 6.59, 7.83], [-2.15, 1.69, 7.1], [-2.16, 3.07, 9.32], [-4.32, 4.6, 9.49], [0.01, 6.15, 11.65], [-2.16, 1.57, 11.56], [-2.16, 3.06, 13.75], [-4.32, 4.58, 13.75], [0.0, 6.11, 15.91], [2.16, 7.64, 15.91], [-2.16, 3.06, 18.08], [-4.32, 4.58, 18.08], [0.0, 6.11, 20.24], [-2.16, 1.53, 20.24], [-2.16, 3.06, 22.4], [-4.32, 4.58, 22.4], [-0.12, 6.12, 24.53], [2.11, 7.54, 24.49], [-2.38, 2.77, 26.76], [-4.29, 4.6, 26.7], [-0.2, 5.73, 28.63], [1.9, 7.24, 28.77], [-4.39, 8.07, 49.0], [-5.2, 5.4, 48.32], [2.52, 4.46, 48.37], [0.54, 3.5, 48.04], [2.71, 6.45, 47.89], [-6.92, 6.16, 47.51], [-5.05, 9.22, 47.77], [-6.75, 8.19, 47.46], [-3.39, 10.29, 47.39], [-4.19, 7.47, 46.54], [-0.22, 0.25, 46.44], [-5.38, 9.77, 45.7], [-6.28, 5.69, 45.63], [-3.82, 10.73, 45.4], [-5.94, 7.75, 45.37], [1.42, 4.35, 44.98], [-0.77, 1.32, 44.98], [-2.59, 9.44, 44.71], [0.82, 2.28, 44.67], [-4.33, 11.81, 43.93], [-4.7, 7.61, 43.75], [-5.53, 4.95, 43.08], [2.2, 3.85, 43.01], [0.39, 2.86, 42.74], [2.52, 5.89, 42.68], [-7.38, 5.63, 42.34], [-5.25, 8.65, 42.28], [-7.06, 7.67, 42.0], [-3.66, 9.63, 41.94], [-4.48, 6.96, 41.26], [3.76, 5.83, 41.0], [-5.71, 9.27, 40.32], [-6.63, 5.12, 40.26], [-4.11, 10.24, 39.98], [-6.3, 7.16, 39.93], [1.08, 3.85, 39.59], [3.21, 6.87, 39.53], [-2.92, 8.94, 39.25], [0.48, 1.73, 39.19], [-4.66, 11.29, 38.51], [-5.07, 7.1, 38.25], [-5.89, 4.43, 37.57], [1.83, 3.33, 37.51], [0.03, 2.35, 37.23], [2.16, 5.37, 37.17], [-3.42, 11.23, 36.83], [-5.61, 8.14, 36.78], [-7.42, 7.15, 36.5], [-4.02, 9.11, 36.43], [-4.84, 6.44, 35.77], [3.42, 5.29, 35.51], [-6.02, 8.7, 34.82], [-2.64, 10.69, 34.73], [-4.45, 9.69, 34.49], [-6.66, 6.61, 34.43], [0.75, 3.27, 34.15], [2.86, 6.33, 34.04], [-3.26, 8.4, 33.78], [0.11, 1.2, 33.72], [-5.05, 10.72, 33.02], [-5.4, 6.56, 32.81], [-1.82, 9.91, 32.04], [1.53, 2.71, 31.99], [-0.24, 1.73, 31.73], [1.67, 4.79, 31.82], [-3.69, 10.6, 31.49], [-5.78, 7.59, 31.31], [-7.95, 6.44, 30.95], [-4.36, 8.67, 31.16], [-5.14, 5.93, 30.4], [-0.07, 5.02, 49.0], [-0.87, 2.34, 48.32], [-1.8, 7.52, 48.37], [-3.78, 6.56, 48.04], [-1.62, 9.51, 47.89], [-2.6, 3.1, 47.51], [-0.73, 6.17, 47.77], [-2.43, 5.14, 47.46], [0.93, 7.23, 47.39], [0.13, 4.41, 46.54], [-4.54, 3.3, 46.44], [-1.06, 6.72, 45.7], [-1.96, 2.63, 45.63], [0.5, 7.67, 45.4], [-1.62, 4.69, 45.37], [-2.9, 7.41, 44.98], [-5.09, 4.38, 44.98], [1.73, 6.38, 44.71], [-3.5, 5.33, 44.67], [-0.01, 8.75, 43.93], [-0.38, 4.56, 43.75], [-1.21, 1.89, 43.08], [-2.12, 6.9, 43.01], [-3.93, 5.92, 42.74], [-1.8, 8.94, 42.68], [-3.06, 2.58, 42.34], [-0.93, 5.6, 42.28], [-2.74, 4.61, 42.0], [0.67, 6.57, 41.94], [-0.16, 3.9, 41.26], [-0.56, 8.88, 41.0], [-1.39, 6.22, 40.32], [-2.31, 2.06, 40.26], [0.21, 7.19, 39.98], [-1.98, 4.1, 39.93], [-3.24, 6.9, 39.59], [-1.11, 9.92, 39.53], [1.4, 5.88, 39.25], [-3.84, 4.79, 39.19], [-0.34, 8.23, 38.51], [-0.74, 4.04, 38.25], [-1.57, 1.38, 37.57], [-2.49, 6.39, 37.51], [-4.29, 5.4, 37.23], [-2.16, 8.43, 37.17], [0.9, 8.17, 36.83], [-1.29, 5.08, 36.78], [-3.1, 4.1, 36.5], [0.3, 6.06, 36.43], [-0.53, 3.38, 35.78], [-0.91, 8.34, 35.48], [-1.7, 5.67, 34.82], [1.68, 7.62, 34.76], [-0.15, 6.66, 34.46], [-2.4, 3.56, 34.49], [-3.57, 6.37, 34.09], [-1.46, 9.39, 34.0], [1.03, 5.31, 33.79], [-4.22, 4.29, 33.74], [-0.64, 7.67, 32.96], [-1.07, 3.5, 32.92], [2.44, 6.85, 32.08], [-2.79, 5.83, 32.02], [-4.53, 4.85, 31.73], [-2.48, 7.83, 31.66], [0.68, 7.62, 31.26], [-1.56, 4.36, 31.42], [-3.38, 3.55, 31.06], [-0.09, 5.51, 30.94], [-0.78, 2.91, 30.47]], "largest_force_eV_per_A": 0.035}, "notes_on_the_results": {"warnings": ["MnTiO₃'s bare levels, and so the dipole, are those of its partly filled plane, and may be far from a real surface's. So may the line-up, where the crystals hardly bond."]}, "run_times": ["structure search with the learned potential PET-MAD and D3 (206 atoms): 283 s on 16 vCPUs (Intel Xeon).", "r²SCAN+rVV10 potentials and edges of a bulk crystal in our DFT code, 2 runs (2 to 10 atoms): 6 to 14 s each on 16 vCPUs (AMD EPYC, Intel Xeon).", "HSE06 band edges of a bulk crystal in our DFT code, 2 runs (2 to 10 atoms): 11 to 20 s each on 16 vCPUs (AMD EPYC, Intel Xeon).", "r²SCAN+rVV10 relaxation of a slab in our DFT code, 3 runs (66 to 206 atoms): 45 to 3,464 s each on 16 vCPUs (AMD EPYC, Intel Xeon).", "r²SCAN+rVV10 single point of a slab in our DFT code (206 atoms): 559 s on 60 vCPUs (AMD EPYC).", "r²SCAN+rVV10 single point of a slab in our DFT code, 2 runs (66 to 140 atoms): 55 to 170 s each on 16 vCPUs (AMD EPYC)."]}